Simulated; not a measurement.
{"formula": "GdSb3O9", "space_group": "P2_1/m", "property": "band gap", "method": {"name": "HSE06, without phonons or spin–orbit coupling, but for the values that name the coupling", "program": "dft", "known_error": "In our tests on 31 oxides and halides of Zn, Cd, Ga, In, Ge, Sn or Sb, HSE06's gap was nearly always narrower than the measured one, by 0.55 eV on average."}, "notes": ["HSE06's band edges were sought on its k-mesh, at points where the ground state's bands lie at or near their edges, and where its own levels pointed to a narrower gap. So a place that symmetry doesn't fix is usually taken from those bands, and is only rough.", "That is with the moments along c, and is only an estimate, since a magnet's band edges may be other states in the two methods.", "Coordinates of k are in the reciprocal axes of the conventional cell.", "The remaining notes are on the crystal's structure and ground state.", "r²SCAN can choose the wrong magnetic order, or give one to a crystal that really has none."], "structure": {"cell": {"a": 5.375, "b": 7.443, "c": 8.075, "beta": 93.67}, "sites": [["Gd", "2e", 0.0333, 0.25, 0.4356], ["Sb", "2a", 0, 0, 0], ["Sb", "4f", 0.471, 0.0051, 0.699], ["O", "2e", 0.112, 0.25, 0.987], ["O", "2e", 0.3435, 0.25, 0.658], ["O", "2e", 0.4153, 0.25, 0.309], ["O", "4f", 0.1469, 0.5586, 0.7806], ["O", "4f", 0.2663, 0.5392, 0.4719], ["O", "4f", 0.3198, 0.5648, 0.114]], "relaxed_in": "r²SCAN", "starting_structure": "a guess, made by putting other elements into another crystal's structure, and relaxing or resizing it with learned potentials"}, "values": {"band_gap_eV": 3.34, "gap_type": "indirect, but nearly direct", "valence_top_at": "near k = (0.2, 0.25, −0.33)", "conduction_bottom_at": "Γ", "least_direct_gap_eV": 3.35, "least_direct_gap_at": "Γ", "band_gap_with_spin_orbit_eV": 3.35}, "ground_state": {"method": "r²SCAN", "program": "dft", "energy_above_hull_meV_per_atom": 0, "band_gap_eV": 2.3, "band_gap_with_spin_orbit_eV": 2.31, "magnetic_order": "antiferromagnetic"}, "notes_on_the_results": {"notes": ["The gap with spin–orbit coupling is HSE06's, plus the 0.01 eV that the coupling adds to the gap in r²SCAN on this structure."]}, "run_times": {"this_property": ["HSE06 single point with band energies (26 atoms, 24 k-points, bands at 5 k-points, spin-polarised): 3.2 min on 16 vCPUs (Intel Xeon)."]}}